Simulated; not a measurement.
{"film": "amorphous In–Ga oxide (In:Ga = 2:1)", "defect": "a doubly ionised oxygen vacancy", "series": "Oxygen vacancies in whole cells of amorphous In–Ga–Zn oxides, from film to film", "method": "Plane-wave PAW DFT in our DFT code, at the one k-point (¼, ¼, ¼) and at the film's own fixed lattice. r²SCAN found the structures, with the middle of a smooth cutoff at 330 eV in the searches and then at 540 eV. HSE06, DD-PBE0 and HISS are single points at those structures, at 510 eV. DD-PBE0 has 1/ε∞ = 0.259 of exact exchange, by the film's calculated ε∞, and HISS is a double range-separated hybrid. An even number of electrons was relaxed without spin, and then tested for a lower magnetic state in r²SCAN, but not in the hybrids. \"HSE06, relaxed\" has each structure converged again in HSE06. The search alone was at the k-point (½, ½, ½). A site is named by the metals about its O in the perfect film. A vacancy's site is the O's place that is left over when all O are matched to those by the least movement. The vacancy was relaxed at every O, and again with each near O halfway into it. Further starts came from a learned potential, which relaxed nine hard shakes at every O, and annealed the 16 lowest sites for 16 ps at up to 900 K. The neutral vacancy was relaxed at every O and about the lowest ionised forms, with metals drawn together, but had no anneal of its own, which may raise the level. A neutral form counts only if it keeps its electrons, though one that gives them to the conduction band may lie lower. A minimum or a hop wasn't kept if its atoms that move over 0.5 Å (16 or more, for a neutral form) form a chain across the cell, and so join their own images. A glass can relax for good when it's disturbed. So at low or limiting minima the defect was undone and the film relaxed, and any gain of over 0.05 eV was added back there, and at each minimum that is nearer to that film than to the first. That test can miss a gain, so a low site may still owe some of its depth to one. It can also find a gain that a form hadn't taken, which puts that form too high. A vacancy's O was put back in its own place and in other holes, 24 of them for the lowest sites. Hops between those minima were then tried in rounds, the likeliest to carry the flow first, by nudged elastic bands, and each saddle was converged and relaxed down both sides. It gets the lesser of their gains, and lies no lower than either. A converged elastic band also joins its own ends, at its top, and a low one that failed to was run longer, with twice the images. A band can step over a narrow saddle or a gain, or pass through a minimum or a hop that spans the cell, and so may join its ends too low. A minimum's chain across the cell was counted from the first film. But once the search had ended, up to two refused minima of charge +2 were tested further, if they lay over 0.05 eV under the lowest and had no chain as counted from a film that had relaxed for good. Each was kept if it stayed that low after more tests for a gain, and also after allowing for its change against plain vacancies in a cell four times as large. A gain that those tests found was also added back at any kept minimum that is nearer to its film than to every earlier one. The long-range barrier is the top of the lowest way that was found from a site to its own periodic image, over the cell's lowest site, without the zero-point energy. The diffusivity D is that of one defect in equilibrium on the whole periodic network, as the mean of three axes. The search aims at the lowest way in any direction, so D is often that of one channel, which repeats from cell to cell. Rates are from harmonic transition-state theory with quantum modes and no thermal expansion, times Skodje and Truhlar's tunnelling factor for a parabolic barrier. A prefactor is one saddle's rate divided by exp(−barrier/kT), so it includes the zero-point energy, which the barrier leaves out. Every method's rate has r²SCAN's prefactor, in which any other mode within 15 cm⁻¹ of zero counts as 15. The modes are the whole cell's, at the search's settings. A site's share of the time includes its vibrations' free energy, and a rate from the lowest site counts only for that site's share. Only the sites and saddles that matter most were converged at 540 eV, and have their own hybrids and modes. The rest keep the search's energies, moved as those moved on average, though a hybrid can reorder them by a few tenths of an eV. A linear fit of ours, of the hybrids' energies to interatomic distances, then picked any further minima of charge +2 that a hybrid might put under the lowest, and up to three of those were converged too. One was passed over if it lay in another relaxed film, or if its own or a neighbour's undoing showed a gain in r²SCAN, or by that fit one of over half its depth in a hybrid. No value is the fit's. It also picked saddles to converge, where their assumed heights made a hybrid's way across seem too low or too high. A step's free energy is never taken as lower than that of either end. Where unconverged minima more than halved D in that way, the weightiest were converged too. A missed hop would make D too low, and a missed deeper site too high. A real film also has rarer and deeper sites than one cell, and other defects that trap, so fewer defects should move more slowly there. A formation energy has the Fermi level at the same method's conduction edge, with the atoms at rest, counts O from ½O₂ and H from ½H₂, and has Kumagai and Oba's correction for a charge's images, as the mean over the cell's converged structures at that charge. The level is the Fermi level at which the lowest forms that were found at the two charges tie, wherever they lie in the cell. It's counted from that edge, so one in the gap is negative. D is the vacancy's, as the net flow of O that it carries, and not a tracer's. D at the edge is for the Fermi level at the conduction edge, if the ionised vacancy freely becomes the cell's lowest neutral one, which is assumed not to move. That one's hops would raise it, and a lower neutral form would lower it. It leaves out the charge +1, and the change in vibrations between those two. In, Ga and Zn count as bonded to O within 2.65, 2.35 and 2.5 Å, and to H within 2.45, 2.2 and 2.25. A bond to O is broken or made if it passes that by 0.15 Å on both sides.", "film's_making": "The film is modelled by 8 cubic, periodic and stoichiometric cells of 180 atoms, with no surface and no hydrogen of their own. A learned potential cooled each from a melt, at 10 K/ps from 1,900 to 700 K, at no pressure. r²SCAN relaxed the cells to zero pressure, though a cube keeps a shear stress of about 1 GPa, and aged them: it put a vacancy (neutral, and +2) or a proton at each O, or a hydride beside each metal atom, relaxed, undid that and relaxed again, and kept any form that was over 0.04 eV lower with no O–O or metal–metal bond. A wider search can still find lower ones. A sputtered or ALD film isn't made so, and its structure may differ.", "known_errors": "An ionised vacancy's change fills much of so small a cell, so one cell's figures are rough. In six cells of different compositions, r²SCAN's search went on with more starts at every O, about 65% more hops and a longer anneal at 1,000 K. That found a lower way across in three, by 0.10 to 0.32 eV, and moved the barrier by 0.13 eV (root mean square; 9%) and D at 300 °C by 0.9 of a decade. In 12 cells the lowest site and the two weightiest saddles were converged again in a cell eight times as large, in r²SCAN at the lower cutoff and with no new search. The heights of 19 saddles moved by 0.27 eV (root mean square; 19% of the mean barrier), and by up to 0.8, while 5 didn't converge. None of those cells was of lowered density. A minimum that is nearer to several relaxed films than to the first takes the greatest of their gains, which may be too much. At the search's own sites every method takes r²SCAN's gain, which the lowest has in about a third of the cells. Some of a site's depth in a hybrid may be a gain of the film's that r²SCAN lacks. The remaining tests were of single hops in such films. At the full cutoff and with opposite finite differences, 12 hops' r²SCAN prefactors moved by 0.08 of a decade (root mean square; 20%), but the harmonic approximation itself wasn't tested. At the same structures, 31 r²SCAN barriers differed in VASP by 0.05 eV (root mean square; 6%). Against the RPA at the same structures, 36 barriers of defects with H were on average 12% lower in r²SCAN, and 7 to 8% in HSE06 and DD-PBE0, while HISS's scattered by 12%. For 24 of bare vacancies, the root mean square difference was 5% in HSE06 and DD-PBE0, 10% in r²SCAN and 14% in HISS.", "lab_check": "We found no measured barrier or rate that is known to be this defect's, so these values are unchecked. Models of films' anneals and transistors' drift that were built on like calculations have missed their tests against measurements.", "cell": {"name": "cell 7", "atoms": "In48 Ga24 O108", "side_Å": 13.21, "film's_density_g/cm³": 6.44, "defects_per_cm³": "4e+20"}, "search": "793 relaxations and 630 tried hops gave 580 minima and 335 saddles that were kept. Of those, 8 sites and 10 tops were converged at 540 eV and kept, which in r²SCAN at 300 °C have 95% of the defect's time and 91% of the resistance. The main ones are given.", "lowest_sites": [{"site": "O 130 (In2Ga)", "film's_change": {"furthest_move": "O by 1.18 Å", "move_over_0.5_Å": "10 O and 2 In", "bonds_broken": "5 In–O and 1 Ga–O", "bonds_made": "7 In–O and 1 Ga–O"}, "over_the_lowest_eV": {"r²SCAN": 0.0, "HSE06": 0.04, "DD-PBE0": 0.05, "HISS": 0.25, "HSE06, relaxed": 0.04}, "share_of_the_defect's_time_in_r²SCAN": {"100 °C": "17%", "400 °C": "7%"}}, {"site": "O 157 (In2Ga)", "film's_change": {"furthest_move": "O by 1.33 Å", "move_over_0.5_Å": "5 O and 1 Ga", "bonds_broken": "1 Ga–O", "bonds_made": "1 In–O and 1 Ga–O"}, "over_the_lowest_eV": {"r²SCAN": 0.07, "HSE06": 0.15, "DD-PBE0": 0.17, "HISS": 0.46, "HSE06, relaxed": 0.15}, "share_of_the_defect's_time_in_r²SCAN": {"100 °C": "19%", "400 °C": "18%"}}, {"site": "O 111 (In2Ga2)", "film's_change": {"furthest_move": "O by 1.46 Å", "move_over_0.5_Å": "5 O and 2 Ga", "bonds_broken": "2 In–O and 3 Ga–O", "bonds_made": "2 In–O and 2 Ga–O"}, "over_the_lowest_eV": {"r²SCAN": 0.1, "HSE06": 0.0, "DD-PBE0": 0.0, "HISS": 0.0, "HSE06, relaxed": 0.0}, "share_of_the_defect's_time_in_r²SCAN": {"100 °C": "0%", "400 °C": "1%"}, "notes": ["Here or in a minimum beside it the film itself has relaxed for good, for which 0.15 eV, from the search, was added to every method's energy."]}, {"site": "O 153 (In3)", "film's_change": {"furthest_move": "O by 1.54 Å", "move_over_0.5_Å": "17 O, 5 Ga and 3 In", "bonds_broken": "7 In–O and 5 Ga–O", "bonds_made": "7 In–O and 4 Ga–O"}, "over_the_lowest_eV": {"r²SCAN": 0.13, "HSE06": 0.43, "DD-PBE0": 0.48, "HISS": 1.11}, "share_of_the_defect's_time_in_r²SCAN": {"100 °C": "58%", "400 °C": "58%"}, "notes": ["Converging it again in HSE06 moved an atom by 0.6 Å, to another structure, so that has no value.", "Here or in a minimum beside it the film itself has relaxed for good, for which 0.27 eV, from the search, was added to every method's energy."]}], "lowest_way_across_in_r²SCAN": {"steps": 7, "sites": "O 140 (In2Ga), O 139 (In2Ga2), O 79 (In2Ga2), O 80 (InGa2), O 157 (In2Ga), O 81 (In2Ga), O 140 (In2Ga)"}, "limiting_steps": [{"step": "O moves into the vacancy", "top": "a saddle", "sites": ["InGa2", "In3Ga"], "O_moves_Å": 0.88, "film's_change": {"furthest_move": "O by 1.88 Å", "move_over_0.5_Å": "7 O and 2 Ga", "bonds_broken": "2 In–O and 1 Ga–O", "bonds_made": "1 In–O"}, "moving_O's_metals": "In at 2.05 Å (5 O), In at 2.11 Å (6 O), In at 2.21 Å (7 O)", "atoms_within_3.5_Å_of_the_moving_O_xyz": "O 0.00 0.00 0.00; In 0.56 -1.96 0.25; In 0.21 0.73 1.97; In -0.53 0.39 -2.11; O 0.20 -1.99 -1.86; O 1.24 1.46 -1.96; In 2.29 1.53 -0.24; O 0.01 2.66 0.97; O -1.96 1.76 -1.04; O 1.00 -1.45 2.29; O 2.36 0.99 1.74; O -1.18 -2.87 1.12; O -1.30 -0.37 3.11", "imaginary_wavenumber_cm⁻¹": 57, "over_the_lowest_site_eV": {"HSE06": 1.56, "DD-PBE0": 1.61, "HSE06, relaxed": 1.55}, "prefactor_from_r²SCAN's_lowest_site_THz": {"100 °C": 5300.0, "200 °C": 3800.0, "300 °C": 3100.0, "400 °C": 2800.0}, "share_of_the_network's_resistance_in_r²SCAN": {"100 °C": "48%", "400 °C": "43%"}}, {"step": "O moves into the vacancy", "top": "a saddle", "sites": ["In2Ga", "In2Ga"], "O_moves_Å": 1.16, "film's_change": {"furthest_move": "O by 1.58 Å", "move_over_0.5_Å": "3 O and 1 In", "bonds_broken": "4 In–O", "bonds_made": "4 In–O"}, "imaginary_wavenumber_cm⁻¹": 51, "over_the_lowest_site_eV": {"r²SCAN": 1.24, "HSE06, relaxed": 1.35}, "prefactor_from_r²SCAN's_lowest_site_THz": {"100 °C": 120.0, "200 °C": 100.0, "300 °C": 92.0, "400 °C": 87.0}, "share_of_the_network's_resistance_in_r²SCAN": {"100 °C": "37%", "400 °C": "16%"}, "sets_the_barrier_in": ["r²SCAN", "HSE06", "DD-PBE0"]}, {"step": "O moves into the vacancy", "top": "a saddle", "sites": ["In2Ga2", "In2Ga2"], "O_moves_Å": 1.75, "film's_change": {"furthest_move": "O by 1.75 Å", "move_over_0.5_Å": "2 O and 1 Ga", "bonds_broken": "2 Ga–O", "bonds_made": "1 In–O and 3 Ga–O"}, "moving_O's_metals": "Ga at 1.79 Å (5 O), In at 1.99 Å (6 O)", "atoms_within_3.5_Å_of_the_moving_O_xyz": "O 0.00 0.00 0.00; Ga 0.20 1.35 1.16; In 0.09 -0.95 -1.75; O 2.19 0.66 1.55; Ga 2.78 -0.07 0.00; O 2.26 -0.84 -1.62; O 1.06 2.80 0.22; O -1.52 2.26 1.29; O -1.83 -1.88 -1.51; O -0.16 -2.12 2.17; O -0.13 0.84 2.96; O 0.36 1.16 -2.98; In 1.27 -0.73 2.89; O -2.78 -0.67 1.52; Ga -2.92 -1.48 -0.12; O 0.65 -3.13 -0.77; Ga 0.75 -3.23 1.08", "imaginary_wavenumber_cm⁻¹": 121, "over_the_lowest_site_eV": {"r²SCAN": 1.2, "DD-PBE0": 1.43}, "prefactor_from_r²SCAN's_lowest_site_THz": {"100 °C": 540.0, "200 °C": 420.0, "300 °C": 370.0, "400 °C": 340.0}, "share_of_the_network's_resistance_in_r²SCAN": {"100 °C": "5%", "400 °C": "18%"}, "sets_the_barrier_in": ["HSE06, relaxed"]}, {"step": "the film rearranges about the defect", "top": "a saddle", "sites": ["In3Ga"], "O_moves_Å": 1.35, "film's_change": {"furthest_move": "O by 1.35 Å", "move_over_0.5_Å": "2 O", "bonds_broken": "2 In–O and 2 Ga–O", "bonds_made": "2 In–O"}, "moving_O's_metals": "Ga at 1.83 Å (5 O), Ga at 1.88 Å (4 O), In at 2.27 Å (6 O)", "imaginary_wavenumber_cm⁻¹": 45, "over_the_lowest_site_eV": {"r²SCAN": 1.02, "HSE06": 1.25, "DD-PBE0": 1.3, "HSE06, relaxed": 1.25}, "prefactor_from_r²SCAN's_lowest_site_THz": {"100 °C": 840.0, "200 °C": 560.0, "300 °C": 450.0, "400 °C": 390.0}, "share_of_the_network's_resistance_in_r²SCAN": {"100 °C": "0%", "400 °C": "0%"}, "sets_the_barrier_in": ["HISS"], "notes": ["Here or in a minimum beside it the film itself has relaxed for good, for which 0.08 eV, from the search, was added to every method's energy."]}], "long-range_barrier_eV": {"r²SCAN": 1.24}, "its_range_across_methods": {"eV": 0.66, "percent_of_their_mean": 45}, "that_barrier_plus_the_lowest_site's_formation_energy_eV": {"r²SCAN": 2.6, "HSE06": 2.74, "DD-PBE0": 3.43, "HSE06, relaxed": 2.76}, "plainly_relaxed_vacancies_over_the_lowest_site_in_r²SCAN_eV": {"least": 0.0}, "level_(+2/0)_between_the_lowest_forms,_from_the_conduction_edge_eV": {"r²SCAN": 0.69, "HSE06": 0.57, "DD-PBE0": 0.25, "HISS": 0.47, "HSE06, relaxed": 0.51}, "diffusivity": {"100 °C": {"log10_of_D_in_cm²/s": {"r²SCAN": -17.4, "HSE06": -19.0, "DD-PBE0": -19.4, "HISS": -24.8, "HSE06, relaxed": -18.5}, "range_in_decades": 7.3, "log10_of_D_at_the_edge": "the same"}, "200 °C": {"log10_of_D_in_cm²/s": {"r²SCAN": -14.0, "HSE06": -15.1, "DD-PBE0": -15.4, "HISS": -19.6, "HSE06, relaxed": -14.8}, "range_in_decades": 5.7, "log10_of_D_at_the_edge": "the same"}, "300 °C": {"log10_of_D_in_cm²/s": {"r²SCAN": -11.7, "HSE06": -12.6, "DD-PBE0": -12.8, "HISS": -16.2, "HSE06, relaxed": -12.3}, "range_in_decades": 4.5, "log10_of_D_at_the_edge": "the same"}, "400 °C": {"log10_of_D_in_cm²/s": {"r²SCAN": -10.2, "HSE06": -10.8, "DD-PBE0": -11.0, "HISS": -13.8, "HSE06, relaxed": -10.6}, "range_in_decades": 3.6, "log10_of_D_at_the_edge": "the same"}}, "Arrhenius_fit_of_D": {"activation_energy_eV": {"r²SCAN": 1.21}, "log10_of_D0_in_cm²/s": {"r²SCAN": -1.1, "HSE06": -0.6, "DD-PBE0": -0.6, "HISS": -0.2, "HSE06, relaxed": -0.8}}, "notes": ["The defect was undone at 33 minima of charge +2, and gains of up to 0.79 eV were added back at 72 of all 580. Without that, r²SCAN's barrier in the search would be 1.64 eV and not 1.23.", "In the search's r²SCAN a refused minimum lay 0.25 eV (20% of the long-range barrier) under the lowest site, in a film that had relaxed for good, with the gain that was then known added back. It wasn't kept, as after further tests for a gain it lay 0.12 eV under, and then rose by 0.10 in a cell four times as large.", "In the search's r²SCAN a refused minimum lay 0.23 eV (19% of the long-range barrier) under the lowest site, in a film that had relaxed for good, with the gain that was then known added back. It wasn't kept, as after further tests for a gain it lay 0.10 eV under, and then rose by 0.07 in a cell four times as large.", "After those tests another refused minimum of that sort lay 0.08 eV (6% of the long-range barrier) under the lowest that is kept, in the search's r²SCAN. It didn't have the full tests, which most such minima fail.", "At 2 of the converged sites and tops the run in relaxed HSE06 failed or moved away, so the HSE06 single point stands in, plus the others' mean change on relaxing."], "run_times": ["rough r²SCAN relaxations of a search, in our DFT code, 69 runs (180 atoms): 46 to 836 s each on 8 vCPUs (AMD EPYC, Intel Xeon).", "rough r²SCAN searches for saddles, from guesses or nudged elastic bands, with their descents, in our DFT code, 210 runs (179 atoms): 28 to 184 s each on one H200.", "rough r²SCAN relaxations of a search, in our DFT code, 128 runs (180 atoms): 7 to 36 s each on one H200.", "rough r²SCAN nudged elastic bands with twice the images, and their saddles and descents, in our DFT code (179 atoms): 42 s on one H200.", "rough r²SCAN relaxations of a search, in our DFT code, 32 runs (180 atoms): 168 to 1,669 s each on 4 vCPUs (AMD EPYC, Intel Xeon).", "rough r²SCAN relaxations in a cell four times as large, in our DFT code, 8 runs (719 to 720 atoms): 156 to 609 s each on 16 vCPUs (AMD EPYC, Intel Xeon).", "r²SCAN relaxation and single point, in our DFT code, 8 runs (179 atoms): 12 to 19 s each on one H200.", "single points in HSE06, DD-PBE0, HISS, with the search for lower states, in our DFT code, 15 runs (179 atoms): 37 to 84 s each on one H200.", "HSE06 relaxation and single point, in our DFT code, 8 runs (179 atoms): 20 to 28 s each on one H200.", "the whole cell's rough r²SCAN force constants, by finite differences, in our DFT code, 15 runs (179 atoms): 118 to 220 s each on one H200.", "r²SCAN saddle search and single point, in our DFT code, 7 runs (179 atoms): 12 to 21 s each on one H200.", "HSE06 saddle search and single point, in our DFT code, 6 runs (179 atoms): 29 to 75 s each on one H200.", "the molecule O₂ in each method, in our DFT code (2 atoms): 82 s on one H200.", "r²SCAN saddle search and single point, in our DFT code, 3 runs (179 atoms): 264 to 974 s each on 8 vCPUs (AMD EPYC, Intel Xeon).", "single points in HSE06, DD-PBE0, HISS, with the search for lower states, in our DFT code, 3 runs (179 atoms): 44 to 54 s each on one H100.", "HSE06 saddle search and single point, in our DFT code, 3 runs (179 atoms): 41 to 76 s each on one H100.", "the whole cell's rough r²SCAN force constants, by finite differences, in our DFT code, 3 runs (179 atoms): 136 to 161 s each on one H100."]}